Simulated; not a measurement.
{"formula": "Mg3Rh2Ga", "space_group": "Fd-3m", "property": "orbital make-up of the electronic states", "method": {"name": "r²SCAN, with Löwdin's projections of the states", "program": "our DFT code", "known_error": "In our tests on 61 crystals, our DFT code and VASP agreed within 0.05 eV on a centre and 1 point on a share nine times in ten, but another choice of orbitals often changes a share by 10 to 60% of itself, and typically moves a centre by 0.1 eV, or by 0.3 for an early metal's d and 0.7 for a metal's p."}, "notes": ["Our DFT code projects the states on free atoms' orbitals, made orthogonal by Löwdin's method, and our own script averages over energy, so counts and shares are approximate.", "A shell's centre is the mean energy of the middle 80% of its filled states, over all its element's atoms, and its marks are the means around their 10% and 90% points. Its count includes its share of the bonds, so a formally empty shell has one too.", "Energies are from the Fermi level, and states are counted down to −12 eV, or −17 for Ga 4s and Ga 4p. A shell may have gaps between its marks, so its centre is a mean and needn't be a level. Weight in a distant band can pull a mark far out, and the centre too.", "Densities of states are of both spins, and are converged to about 5%, except beside narrow peaks and in dips. Those at the Fermi level are averaged over about 0.1 eV, so beside a steep edge they take in its tail."], "caution": "Some of these results are doubtful; see the notes after them.", "structure": {"origin_choice": 2, "cell": {"a": 11.702}, "sites": [["Mg", "48f", 0.4258, 0.125, 0.125], ["Rh", "32e", 0.2129, 0.2129, 0.2129], ["Ga", "16c", 0, 0, 0]], "relaxed_in": "r²SCAN", "starting_structure": "a guess, made by putting other elements into another crystal's structure, and relaxing or resizing it with learned potentials"}, "values": {"filled_shells": {"Rh 4d": {"electrons_per_atom": 8.7, "centre_eV": -2.34, "lower_mark_eV": -4.1, "upper_mark_eV": -1.1}, "Ga 4s": {"electrons_per_atom": 1.3, "centre_eV": -7.09, "lower_mark_eV": -8.7, "upper_mark_eV": -1.8}, "Ga 4p": {"electrons_per_atom": 2.5, "centre_eV": -3.73, "lower_mark_eV": -5.6, "upper_mark_eV": -1.0}}, "states_at_the_fermi_level_per_eV_per_atom": 0.34, "mean_states_per_eV_per_atom_in_ranges_from_the_fermi_level": {"−1.5 to 0 eV": 0.7, "−0.3 to 0 eV": 0.33, "0 to 0.3 eV": 0.4, "0 to 1.5 eV": 0.36}, "shares_at_the_fermi_level_percent": {"Rh 4d": 37, "Ga 4p": 18, "Ga 4s": 5, "the rest": 40}, "states_at_the_fermi_level_per_eV_per_atom_of_its_element": {"Rh 4d": 0.38, "Ga 4s": 0.1, "Ga 4p": 0.36}}, "ground_state": {"method": "r²SCAN", "program": "our DFT code", "energy_above_hull_meV_per_atom": 0, "magnetic_order": "none"}, "notes_on_the_results": {"notes": ["Within 1.5 eV of the Fermi level the density of states, per eV and atom and averaged over about 0.1 eV, is highest (1.58) at −1.15 eV. It stays above half of that from −2.23 to −1.02 eV, which reaches beyond those 1.5 eV. Within 1.5 eV of the Fermi level it is lowest (0.28) at +1.35 eV.", "The rest of the states lies in shells that aren't named, such as most elements' outer s, or in no orbital, as between the atoms. At the Fermi level it is so large that the named shells are a poor description. Most metals' empty p shells aren't projected on, so their neighbours' counts and shares take in part of that weight."]}, "run_times": {"this_property": ["Our DFT code, r²SCAN single point with density of states (24 atoms, 6×6×6 k-mesh, 10×10×10 k-mesh for the density of states): 35 s on 16 vCPUs (AMD EPYC)."]}}